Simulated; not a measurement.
{"material": "F-43m CdTe(110) on F-43m CdS(110)", "family": "junctions of semiconductors and insulators", "design": {"substrate": "CdS F-43m", "film": "CdTe", "fit": 1}, "method": "One abrupt interface between two stoichiometric slabs in vacuum, at 0 K, with the film strained to the substrate. Indices are on the axes of each space group's standard setting. Each crystal was relaxed beforehand in r²SCAN+rVV10 in VASP. The learned potential PET-MAD ranked its faces and endings, and with D3 chose the arrangement, and but for magnetic metals and some other magnets set the film's thinning and inner displacements and each slab's far face, which DFT holds as they are. r²SCAN+rVV10 in our DFT code (PAW, 480 eV, dipole correction) relaxed up to 6 Å on each side of the interface, and the same atoms of each slab alone, for up to three pairs of endings. The values are those of the pair with the highest work of separation less the cost of its two cuts, which is the potential's less what the bare slabs gain in DFT. Band edges are those of the unstrained bulk crystals in HSE06, plus any spin–orbit shift from r²SCAN in VASP, lined up by the atoms' potentials in each slab's middle, and followed to the interface along any field there.", "check_against_measurements": {"summary": "The valence offsets were compared with published measurements on 103 pairs, whatever face was measured, and the conduction offsets on 40, many of them derived from measured gaps. They were 0.91 and 0.93 eV off (root mean square). Half of the valence offsets were within 0.38 eV, but 19 missed by over 1 eV, and the worst by 3.9 eV. Sorted afterwards, those with a face that is said to be made neutral by a partly filled plane, or with a warning of a field, did no better than predicting no change, and those with a gap of over 6 eV were about 1.2 eV off. The work and the dipole are unchecked. About a fifth of the library was added after this comparison: most of its magnets, ordered alloys and semimetals, every crystal of over 24 atoms, and those with Pr, Nd or a noble gas.", "properties": {"valence offset": {"bar": "missed, with a mean error in a change of 0.92 eV, against a bar of 0.35 and 1.76 for predicting no change", "least_change_taken_as_resolved": "0.95 eV"}, "conduction offset": {"bar": "missed, with a mean error in a change of 0.70 eV, against a bar of 0.35 and 1.42 for predicting no change", "least_change_taken_as_resolved": "0.95 eV"}}}, "known_limit": "Our DFT code often warns that a k-mesh, which is shifted off Γ, lacks the crystal's symmetry. For 107 bulk crystals with that warning, the HSE06 gaps were within 0.1 eV of VASP's. Its effect on the slabs is untested.", "warnings": ["Nothing tests how far the two crystals would react in time, or whether this interface could be grown. Other faces, endings or oxygen contents can give very different values."], "substrate": {"formula": "CdS", "space_group": "F-43m", "lattice_lengths_A": [5.862, 5.862, 5.862], "face": "(110)", "cells_in_the_ending": 1, "outer_planes_before_relaxing": "CdS, CdS at 2.1 Å", "on_the_relaxed_bare_face": "each element's outermost atom lies at a depth of 0.0 Å for S and 0.7 Å for Cd", "hse06_gap_eV": 2.11, "r2scan_rvv10_gap_without_spin_orbit_coupling_eV": 1.5, "spin_orbit_coupling_included": true, "bare_ionisation_energy_eV": 6.69, "bare_electron_affinity_eV": 4.58}, "film": {"formula": "CdTe", "space_group": "F-43m", "lattice_lengths_A": [6.527, 6.527, 6.527], "face": "(110)", "cells_in_the_ending": 1, "outer_planes_before_relaxing": "CdTe, CdTe at 2.3 Å", "on_the_relaxed_bare_face": "each element's outermost atom lies at a depth of 0.0 Å for Te and 0.8 Å for Cd", "note": "The lattice lengths are the unstrained crystal's, and the bare levels the strained film's.", "hse06_gap_eV": 1.29, "r2scan_rvv10_gap_without_spin_orbit_coupling_eV": 1.17, "spin_orbit_coupling_included": true, "bare_ionisation_energy_eV": 5.49, "bare_electron_affinity_eV": 4.2}, "fit": "3 cells of CdTe(110) on 4 of CdS(110), with [1-1-2] along [1-10], in 97.2 Å² and 148 atoms; the film is strained by +3.7% and +3.7% in the plane and −3.1% along its normal", "values": {"valence_offset_eV": 0.86, "conduction_offset_eV": 0.05, "work_of_separation_J_per_m2": 0.29, "shortest_distance_across_A": 2.56, "interface_dipole_eV": -0.34, "alignment": "between types I and II, as the two conduction edges are nearly level"}, "standard_errors": {}, "definitions": {"valence_offset_eV": "The film's valence edge less the substrate's.", "conduction_offset_eV": "The film's conduction edge less the substrate's.", "work_of_separation_J_per_m2": "The energy to part the interface into two relaxed slabs, with the film still strained.", "shortest_distance_across_A": "The shortest distance between an atom of the substrate and one of the film.", "interface_dipole_eV": "How far joining raises the film's levels against the substrate's, from where a common vacuum level puts them."}, "search": ["the learned potential PET-MAD, with D3's dispersion, relaxed 32 placings, and has a work of separation of 0.31 J/m² for this one", "CdS ends, before relaxing and in one cell of its face, in CdS, CdS at 2.1 Å", "CdTe ends, before relaxing and in one cell of its face, in CdTe, CdTe at 2.3 Å"], "other_endings": [], "bonding": "shortest distance across 2.56 Å (Cd–S, the film's atom first); contacts within 1.17 times their covalent radii and 0.7 Å of both atoms' shortest: Cd–S 2.1 per nm² at 2.56–2.58 Å, Te–Cd 3.1 per nm² at 2.86–3.11 Å", "structure": {"cell_A": [[8.29, 0.0, 0.0], [0.0, 11.724, 0.0], [0.0, 0.0, 57.6]], "symbols": "Cd S Cd S Cd S Cd S Cd S Cd S Cd S Cd S Cd S Cd S Cd S Cd S Cd S Cd S Cd S Cd S Cd S Cd S Cd S Cd S Cd S Cd S Cd S Cd S Cd S Cd S Cd S Cd S Cd S Cd S Cd S Cd S Cd S Cd S Cd S Cd S Cd S Cd S Cd S Cd S Cd S Cd S Cd S Cd S Cd Te Cd Te Cd Te Cd Te Cd Te Cd Te Cd Te Cd Te Cd Te Cd Te Cd Te Cd Te Cd Te Cd Te Cd Te Cd Te Cd Te Cd Te Cd Te Cd Te Cd Te Cd Te Cd Te Cd Te Cd Te Cd Te Cd Te Cd Te Cd Te Cd Te", "substrate_atoms": 88, "positions_from_the_learned_potential_A": [[0.01, 0.44, 7.78], [2.08, 1.59, 7.13], [2.08, 2.96, 9.23], [0.01, 4.42, 9.4], [0.0, 0.05, 11.46], [2.08, 1.51, 11.37], [2.07, 2.93, 13.47], [0.0, 4.4, 13.47], [0.0, 0.0, 15.55], [2.07, 1.47, 15.55], [2.07, 2.93, 17.62], [0.0, 4.4, 17.62], [0.0, 0.0, 19.69], [2.07, 1.47, 19.69], [2.07, 2.93, 21.76], [0.0, 4.4, 21.76], [8.24, 11.71, 23.82], [2.09, 1.35, 23.74], [1.91, 2.81, 25.76], [0.04, 4.46, 25.74], [7.74, 11.58, 27.76], [1.58, 1.34, 27.79], [0.01, 6.3, 7.78], [2.08, 7.45, 7.13], [2.08, 8.83, 9.23], [0.01, 10.28, 9.4], [0.0, 5.91, 11.46], [2.08, 7.37, 11.37], [2.07, 8.79, 13.47], [0.0, 10.26, 13.47], [0.0, 5.86, 15.55], [2.07, 7.33, 15.55], [2.07, 8.79, 17.62], [0.0, 10.26, 17.62], [0.0, 5.86, 19.69], [2.07, 7.33, 19.69], [2.07, 8.79, 21.76], [0.0, 10.26, 21.76], [8.26, 6.01, 23.73], [2.08, 7.42, 23.89], [2.16, 9.0, 25.94], [8.19, 10.13, 25.8], [0.42, 5.98, 27.68], [2.23, 7.67, 28.05], [4.15, 0.44, 7.78], [6.23, 1.59, 7.13], [6.22, 2.96, 9.23], [4.15, 4.42, 9.4], [4.15, 0.05, 11.46], [6.22, 1.51, 11.37], [6.22, 2.93, 13.47], [4.15, 4.4, 13.47], [4.15, 0.0, 15.55], [6.22, 1.47, 15.55], [6.22, 2.93, 17.62], [4.15, 4.4, 17.62], [4.15, 0.0, 19.69], [6.22, 1.47, 19.69], [6.22, 2.93, 21.76], [4.15, 4.4, 21.76], [4.23, 11.68, 23.87], [6.23, 1.5, 23.85], [6.29, 2.98, 25.94], [4.04, 4.22, 25.77], [4.04, 0.65, 27.96], [6.25, 1.79, 28.11], [4.15, 6.3, 7.78], [6.23, 7.45, 7.13], [6.22, 8.83, 9.23], [4.15, 10.28, 9.4], [4.15, 5.91, 11.46], [6.22, 7.37, 11.37], [6.22, 8.79, 13.47], [4.15, 10.26, 13.47], [4.15, 5.86, 15.55], [6.22, 7.33, 15.55], [6.22, 8.79, 17.62], [4.15, 10.26, 17.62], [4.15, 5.86, 19.69], [6.22, 7.33, 19.69], [6.22, 8.79, 21.76], [4.15, 10.26, 21.76], [4.08, 5.86, 23.8], [6.13, 7.36, 23.86], [6.1, 8.73, 26.04], [4.23, 10.48, 26.12], [3.93, 6.1, 27.34], [6.26, 6.85, 27.76], [0.13, 10.65, 49.71], [8.06, 1.6, 50.47], [3.86, 10.35, 48.16], [6.55, 9.33, 48.09], [8.02, 10.37, 45.86], [7.96, 1.53, 45.86], [1.12, 2.55, 43.63], [6.58, 9.34, 43.63], [8.02, 10.37, 41.39], [7.96, 1.53, 41.39], [3.88, 10.37, 39.15], [6.58, 9.34, 39.15], [8.02, 10.37, 36.92], [7.96, 1.53, 36.92], [3.88, 10.37, 34.68], [6.58, 9.34, 34.68], [8.13, 10.41, 32.53], [7.98, 1.52, 32.46], [4.39, 10.35, 30.94], [6.93, 9.69, 30.08], [2.9, 6.74, 49.71], [2.53, 9.42, 50.47], [6.62, 6.44, 48.16], [1.03, 5.42, 48.09], [2.5, 6.46, 45.86], [2.43, 9.34, 45.86], [3.88, 10.37, 43.63], [1.05, 5.44, 43.63], [2.5, 6.46, 41.39], [2.43, 9.34, 41.39], [6.64, 6.46, 39.15], [1.05, 5.44, 39.15], [2.5, 6.46, 36.92], [2.43, 9.34, 36.92], [6.64, 6.46, 34.68], [1.05, 5.44, 34.68], [2.45, 6.28, 32.34], [2.45, 9.15, 32.49], [6.66, 6.82, 30.3], [0.75, 5.12, 30.39], [5.66, 2.83, 49.71], [5.3, 5.51, 50.47], [1.1, 2.53, 48.16], [3.79, 1.51, 48.09], [5.26, 2.55, 45.86], [5.2, 5.44, 45.86], [6.64, 6.46, 43.63], [3.81, 1.53, 43.63], [5.26, 2.55, 41.39], [5.2, 5.44, 41.39], [1.12, 2.55, 39.15], [3.81, 1.53, 39.15], [5.26, 2.55, 36.92], [5.2, 5.44, 36.92], [1.12, 2.55, 34.68], [3.81, 1.53, 34.68], [5.39, 2.62, 32.49], [5.19, 5.51, 32.35], [1.03, 2.33, 30.08], [3.64, 1.27, 30.78]], "relaxed_positions_A": [[0.01, 0.44, 7.78], [2.08, 1.59, 7.13], [2.08, 2.96, 9.23], [0.01, 4.42, 9.4], [0.0, 0.05, 11.46], [2.08, 1.51, 11.37], [2.07, 2.93, 13.47], [0.0, 4.4, 13.47], [0.0, 0.0, 15.55], [2.07, 1.47, 15.55], [2.07, 2.93, 17.62], [0.0, 4.4, 17.62], [0.0, 0.0, 19.69], [2.07, 1.47, 19.69], [2.07, 2.93, 21.76], [0.0, 4.4, 21.76], [8.24, 11.71, 23.82], [2.09, 1.35, 23.74], [1.91, 2.81, 25.76], [0.04, 4.46, 25.74], [7.74, 11.58, 27.76], [1.58, 1.34, 27.79], [0.01, 6.3, 7.78], [2.08, 7.45, 7.13], [2.08, 8.83, 9.23], [0.01, 10.28, 9.4], [0.0, 5.91, 11.46], [2.08, 7.37, 11.37], [2.07, 8.79, 13.47], [0.0, 10.26, 13.47], [0.0, 5.86, 15.55], [2.07, 7.33, 15.55], [2.07, 8.79, 17.62], [0.0, 10.26, 17.62], [0.0, 5.86, 19.69], [2.07, 7.33, 19.69], [2.07, 8.79, 21.76], [0.0, 10.26, 21.76], [8.26, 6.01, 23.73], [2.08, 7.42, 23.89], [2.16, 9.0, 25.94], [8.19, 10.13, 25.8], [0.42, 5.98, 27.68], [2.23, 7.67, 28.05], [4.15, 0.44, 7.78], [6.23, 1.59, 7.13], [6.22, 2.96, 9.23], [4.15, 4.42, 9.4], [4.15, 0.05, 11.46], [6.22, 1.51, 11.37], [6.22, 2.93, 13.47], [4.15, 4.4, 13.47], [4.15, 0.0, 15.55], [6.22, 1.47, 15.55], [6.22, 2.93, 17.62], [4.15, 4.4, 17.62], [4.15, 0.0, 19.69], [6.22, 1.47, 19.69], [6.22, 2.93, 21.76], [4.15, 4.4, 21.76], [4.23, 11.68, 23.87], [6.23, 1.5, 23.85], [6.29, 2.98, 25.94], [4.04, 4.22, 25.77], [4.04, 0.65, 27.96], [6.25, 1.79, 28.11], [4.15, 6.3, 7.78], [6.23, 7.45, 7.13], [6.22, 8.83, 9.23], [4.15, 10.28, 9.4], [4.15, 5.91, 11.46], [6.22, 7.37, 11.37], [6.22, 8.79, 13.47], [4.15, 10.26, 13.47], [4.15, 5.86, 15.55], [6.22, 7.33, 15.55], [6.22, 8.79, 17.62], [4.15, 10.26, 17.62], [4.15, 5.86, 19.69], [6.22, 7.33, 19.69], [6.22, 8.79, 21.76], [4.15, 10.26, 21.76], [4.08, 5.86, 23.8], [6.13, 7.36, 23.86], [6.1, 8.73, 26.04], [4.23, 10.48, 26.12], [3.93, 6.1, 27.34], [6.26, 6.85, 27.76], [0.13, 10.65, 49.71], [8.06, 1.6, 50.47], [3.86, 10.35, 48.16], [6.55, 9.33, 48.09], [8.02, 10.37, 45.86], [7.96, 1.53, 45.86], [1.12, 2.55, 43.63], [6.58, 9.34, 43.63], [8.02, 10.37, 41.39], [7.96, 1.53, 41.39], [3.88, 10.37, 39.15], [6.58, 9.34, 39.15], [8.02, 10.37, 36.92], [7.96, 1.53, 36.92], [3.88, 10.37, 34.68], [6.58, 9.34, 34.68], [8.13, 10.41, 32.53], [7.98, 1.52, 32.46], [4.39, 10.35, 30.94], [6.93, 9.69, 30.08], [2.9, 6.74, 49.71], [2.53, 9.42, 50.47], [6.62, 6.44, 48.16], [1.03, 5.42, 48.09], [2.5, 6.46, 45.86], [2.43, 9.34, 45.86], [3.88, 10.37, 43.63], [1.05, 5.44, 43.63], [2.5, 6.46, 41.39], [2.43, 9.34, 41.39], [6.64, 6.46, 39.15], [1.05, 5.44, 39.15], [2.5, 6.46, 36.92], [2.43, 9.34, 36.92], [6.64, 6.46, 34.68], [1.05, 5.44, 34.68], [2.45, 6.28, 32.34], [2.45, 9.15, 32.49], [6.66, 6.82, 30.3], [0.75, 5.12, 30.39], [5.66, 2.83, 49.71], [5.3, 5.51, 50.47], [1.1, 2.53, 48.16], [3.79, 1.51, 48.09], [5.26, 2.55, 45.86], [5.2, 5.44, 45.86], [6.64, 6.46, 43.63], [3.81, 1.53, 43.63], [5.26, 2.55, 41.39], [5.2, 5.44, 41.39], [1.12, 2.55, 39.15], [3.81, 1.53, 39.15], [5.26, 2.55, 36.92], [5.2, 5.44, 36.92], [1.12, 2.55, 34.68], [3.81, 1.53, 34.68], [5.39, 2.62, 32.49], [5.19, 5.51, 32.35], [1.03, 2.33, 30.08], [3.64, 1.27, 30.78]], "largest_force_eV_per_A": 0.078}, "run_times": ["structure search with the learned potential PET-MAD and D3 (148 atoms): 240 s on 16 vCPUs (AMD EPYC).", "r²SCAN+rVV10 potentials and edges of a bulk crystal in our DFT code, 2 runs (2 atoms): 4 to 13 s each on 16 vCPUs (AMD EPYC, Intel Xeon).", "HSE06 band edges of a bulk crystal in our DFT code, 2 runs (2 atoms): 7 to 9 s each on 16 vCPUs (AMD EPYC, Intel Xeon).", "r²SCAN+rVV10 relaxation of a slab in our DFT code, 3 runs (60 to 148 atoms): 27 to 109 s each on 16 vCPUs (AMD EPYC, Intel Xeon).", "r²SCAN+rVV10 single point of a slab in our DFT code, 3 runs (60 to 148 atoms): 36 to 192 s each on 16 vCPUs (AMD EPYC)."]}